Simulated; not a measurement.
{"property": "nucleation of a metal on a surface: a small cluster, flat against heaped", "metal": "Mo", "atoms": 4, "substrate": "bare α-Al₂O₃(0001)", "series": ["Mo clusters on bare α-Al₂O₃(0001), by the number of atoms", "Clusters of 4 atoms on bare α-Al₂O₃(0001), by the metal", "Clusters of 4 Mo atoms, by the substrate"], "slab": "The slab was cut from the bulk crystal, with 4 Al–O₃–Al layers, of which the lowest is held. Its back is bare and relaxed. Its cell has 140 atoms.", "method": "Plane-wave PAW DFT, with a dipole correction, a 2×2 k-mesh and 0.03 eV of Gaussian smearing, from which the energies are extrapolated to none. r²SCAN+rVV10 (cutoff 570 eV) chose the structures. PBEsol (510 eV) and rev-vdW-DF2 (510 eV) relaxed those again wherever they give a value, with no wider search. All are on r²SCAN+rVV10's lattice. HSE06+D3(BJ) (510 eV) gives single points on r²SCAN+rVV10's structures. In the DFT code each final energy had a search for lower electronic states with collinear spins, which doesn't try every magnetic order. There is no spin–orbit, zero-point or thermal term, and no vibrations were calculated. The free atom is in each method's lowest state, which needn't be the real atom's.", "search": "The learned potentials PET-MAD-S v1.6.0 and PET-OMat-S v1.0.0 (with D3) and a third one relaxed 470 random, grown and altered starts, and any that split or came within 4.3 Å of its periodic image was dropped. r²SCAN+rVV10 at 450 eV on a 1×1 k-mesh shifted off Γ began to relax 21 of their low structures, and went on with 7, of which 3 had the full settings. A potential also chose some of the relaxations' steps, but every structure here ends on DFT's own forces (at most 0.06 eV/Å, or 0.08 in the other relaxed methods).", "definitions": "A cluster is heaped if an atom sits on top of others, or stands over 1.2 Å above one and clearly further from the slab, so an upright one counts. Any other is called flat, and can be tilted, puckered or even three-dimensional. Either may be a saddle. One under which a bond of the slab has parted counts apart, as reacted. Reactions, alloying and defects weren't searched for. But for their difference, the energies are of the lower of flat and heaped, and a positive binding is a gain.", "known_errors": "This method missed our own marks against measurements. In r²SCAN+rVV10, dimers' binding on metals had a median error of 47% (0.09 eV; always guessing the measured median gives 34%), too strong in 6 of 14, with the right sign in 10 of 11 changes over 0.1 eV. Lone atoms' binding, nearly all on metals, had a median error of 26% (0.53 eV; always guessing the measured median gives 15%), too strong in 21 of 26, with the right sign in 48 of 62 changes over 0.1 eV. Whether the flat cluster of six is the lower gave the observed wetting in 50 of 59 pairs, and wrongly said 'wets' in 9 and 'does not wet' in 0, while guessing that metals alone are wetted gets 50. No nitride, silica or passivated face was among these. A search of twice the effort from another seed, on 25 random pairs of this sort, ended over 0.1 eV lower for 8 of 129 structures and as much higher for 1 (by at most 1.2 eV, or 11% of that one's binding against free atoms). It found 6 forms that the first hadn't, and missed 3. With a denser mesh (and a metal one layer thicker) or a wider sheet, the binding per atom of 12 clusters of four against free atoms moved by at most 0.09 eV (2%). Heaped less flat moved by at most 0.11 eV (10% of its mean size), but for one case whose new search missed the lowest heap, by 2.0 eV.", "doubts": ["Some of these results are doubtful; see the notes after them."], "note": "Its flat form's atoms differ in height by 1.6 Å, so that form isn't a level layer.", "energies_eV": {"heaped less flat, for the whole cluster (positive if flat is lower)": {"r²SCAN+rVV10": -0.1, "PBEsol": 0.02, "rev-vdW-DF2": -0.03, "HSE06+D3(BJ)": 0.2}, "binding per atom, against lone adatoms": {"r²SCAN+rVV10": 2.06, "PBEsol": 2.81, "rev-vdW-DF2": 2.62, "HSE06+D3(BJ)": 1.91}, "binding of the last atom, against a lone adatom": {"r²SCAN+rVV10": 2.85, "PBEsol": 3.48, "rev-vdW-DF2": 3.26}, "energy per atom over the bulk metal": {"r²SCAN+rVV10": 2.65, "PBEsol": 2.72, "rev-vdW-DF2": 2.56}, "binding per atom, against free atoms": {"r²SCAN+rVV10": 3.34, "PBEsol": 4.4, "rev-vdW-DF2": 4.2, "HSE06+D3(BJ)": 3.25}, "binding against two clusters, of 2 and 2 atoms": {"r²SCAN+rVV10": 2.98, "PBEsol": 3.5, "rev-vdW-DF2": 3.11, "HSE06+D3(BJ)": 2.59}}, "agreement_on_the_sign": {"heaped less flat, for the whole cluster (positive if flat is lower)": "the methods disagree", "binding per atom, against lone adatoms": "all 4 methods agree"}, "structures_in_r²SCAN+rVV10": {"surface_cell_ang": [[12.58, 0.0], [-6.29, 10.89]], "flat": {"shape": "three-dimensional", "raised_atoms": 0, "distances_between_neighbours_ang": [2.17, 2.21, 2.51, 2.59, 2.63, 2.73], "each_atom's_nearest_in_the_slab_ang": ["Al 2.73", "O 2.11, O 2.40, O 2.42", "Al 2.85", "O 2.21"], "heights_over_the_clean_slab's_highest_atom_but_H_ang": [3.12, 1.53, 3.06, 1.8], "largest_move_of_a_slab_atom_but_H_ang": 0.61, "bader_charge_e": 0.25, "atoms'_Hirshfeld_moments_muB": [0.0, 0.1, 0.7, 1.0], "moment_of_the_cell_muB": 2.0, "highest_filled_and_lowest_empty_level_on_the_mesh_from_the_vacuum_eV": [-3.49, -2.8], "binding_within_the_cluster_lifted_off_and_frozen_eV": 7.31, "binding_of_that_frozen_cluster_to_the_slab_eV": 5.94, "distance_to_its_periodic_image_ang": 9.9, "atoms_from_its_middle_ang": ["Mo -0.12 1.26 0.74", "Mo 1.27 -0.09 -0.85", "Mo 0.27 -1.33 0.68", "Mo -1.43 0.15 -0.57"], "nearest_slab_atoms_ang": ["O 0.65 -0.92 -2.68", "O -1.26 1.11 -2.56", "O 1.46 1.56 -2.59", "O 3.08 -0.43 -2.42", "O -2.02 -1.45 -2.51", "Al 0.85 -2.54 -1.84", "Al -0.03 2.23 -1.81", "Al -0.89 -0.42 -3.48", "Al 1.73 0.11 -3.83", "O -3.85 0.68 -2.53"]}, "heaped": {"shape": "three-dimensional", "raised_atoms": 1, "distances_between_neighbours_ang": [2.17, 2.22, 2.46, 2.58, 2.63, 2.79], "each_atom's_nearest_in_the_slab_ang": ["O 2.07, O 2.29, O 2.30", "Al 2.79", "Al 3.00, O 3.44", "O 2.12"], "heights_over_the_clean_slab's_highest_atom_but_H_ang": [1.42, 3.15, 3.09, 1.76], "largest_move_of_a_slab_atom_but_H_ang": 0.54, "bader_charge_e": 0.41, "atoms'_Hirshfeld_moments_muB": [-0.1, 0.2, 0.7, -0.2], "moment_of_the_cell_muB": 0.0, "highest_filled_and_lowest_empty_level_on_the_mesh_from_the_vacuum_eV": [-3.93, -3.05], "binding_within_the_cluster_lifted_off_and_frozen_eV": 7.19, "binding_of_that_frozen_cluster_to_the_slab_eV": 6.16, "distance_to_its_periodic_image_ang": 9.9, "atoms_from_its_middle_ang": ["Mo 1.30 -0.18 -0.94", "Mo -0.12 1.21 0.79", "Mo 0.26 -1.22 0.73", "Mo -1.44 0.19 -0.59"], "nearest_slab_atoms_ang": ["O 0.55 -1.01 -2.69", "O -1.30 1.02 -2.54", "O 1.40 1.46 -2.53", "O 3.00 -0.52 -2.43", "Al 0.78 -2.63 -1.86", "O -2.09 -1.55 -2.50", "Al -0.08 2.17 -1.83", "Al -3.68 -1.07 -1.97", "Al 1.66 0.00 -3.84", "Al -1.00 -0.52 -3.50", "O -3.89 0.58 -2.48"]}}, "states_in_HSE06+D3(BJ)": {"flat": {"moment_of_the_cell_muB": 0.0, "highest_filled_and_lowest_empty_level_on_the_mesh_from_the_vacuum_eV": [-3.71, -2.57]}, "heaped": {"moment_of_the_cell_muB": 0.0, "highest_filled_and_lowest_empty_level_on_the_mesh_from_the_vacuum_eV": [-4.11, -2.67]}, "clean slab": {"band_edges_from_the_vacuum_on_a_3x3_mesh_through_Gamma_eV": [-7.36, -1.19]}, "D3's_part_of_heaped_less_flat_which_can_jump_with_coordination_eV": 0.15}, "lone_adatom": {"binding_against_the_free_atom_eV": {"r²SCAN+rVV10": 1.28, "PBEsol": 1.59, "rev-vdW-DF2": 1.58, "HSE06+D3(BJ)": 1.34}, "in_r²SCAN+rVV10": {"each_atom's_nearest_in_the_slab_ang": ["O 2.04, O 2.19"], "heights_over_the_clean_slab's_highest_atom_but_H_ang": [1.47], "largest_move_of_a_slab_atom_but_H_ang": 0.53, "bader_charge_e": 0.5, "atoms'_Hirshfeld_moments_muB": [3.5], "moment_of_the_cell_muB": 4.0, "highest_filled_and_lowest_empty_level_on_the_mesh_from_the_vacuum_eV": [-4.43, -2.96]}}, "free_atom's_unpaired_electrons": {"r²SCAN+rVV10": 6.0, "PBEsol": 6.0, "rev-vdW-DF2": 6.0, "HSE06+D3(BJ)": 6.0}, "bulk_metal_cohesive_energy_eV": {"r²SCAN+rVV10": 5.99, "PBEsol": 7.12, "rev-vdW-DF2": 6.76}, "clean_slab_in_r²SCAN+rVV10": {"band_edges_from_the_vacuum_on_a_3x3_mesh_through_Gamma_eV": [-6.64, -1.28]}, "other_runs": "Those of the lone adatom, the clean slab and the other references are in this pair's record of two atoms, and each smaller cluster's in its own.", "notes_on_the_results": {"doubts": ["The program questioned the state or energy of the flat cluster in HSE06+D3(BJ) (dispersion_reference_change)."]}, "run_times": ["relaxations with a learned potential, and not DFT, 5 runs (144 atoms): 2 to 20 s each on one shared H100.", "search for a cluster's structures on the learned potential PET-MAD-S v1.6.0 (144 atoms): 860 s on 8 vCPUs (AMD EPYC).", "search for a cluster's structures on the learned potential PET-OMat-S v1.0.0 (144 atoms): 1,639 s on 8 vCPUs (AMD EPYC).", "r²SCAN+rVV10 points of a first look at a cluster, in the DFT code, 10 runs (144 atoms): 206 to 327 s each on 8 vCPUs (AMD EPYC).", "r²SCAN+rVV10 points of a first look at a cluster (first steps chosen on PET-MAD-S v1.6.0, corrected to them), in the DFT code, 3 runs (144 atoms): 232 to 263 s each on 8 vCPUs (AMD EPYC).", "r²SCAN+rVV10 points of a first look at a cluster (first steps chosen on PET-OMat-S v1.0.0, corrected to them), in the DFT code, 8 runs (144 atoms): 204 to 403 s each on 8 vCPUs (AMD EPYC).", "r²SCAN+rVV10 points that relax a cluster, in the DFT code, 4 runs (144 atoms): 225 to 527 s each on 8 vCPUs (AMD EPYC).", "r²SCAN+rVV10 points that relax a cluster (first steps chosen on PET-MAD-S v1.6.0, corrected to them), in the DFT code, 2 runs (144 atoms): 259 to 286 s each on 8 vCPUs (AMD EPYC).", "r²SCAN+rVV10 points that relax a cluster (first steps chosen on PET-OMat-S v1.0.0, corrected to them), in the DFT code (144 atoms): 605 s on 8 vCPUs (AMD EPYC).", "r²SCAN+rVV10 points that relax a cluster, with the search for lower states (first steps chosen on PET-MAD-S v1.6.0, corrected to them), in the DFT code (144 atoms): 464 s on 16 vCPUs (AMD EPYC).", "r²SCAN+rVV10 points that relax a cluster, with the search for lower states, in the DFT code, 2 runs (144 atoms): 341 to 467 s each on 16 vCPUs (AMD EPYC).", "PBEsol points that relax a cluster, with the search for lower states (first steps chosen on PET-MAD-S v1.6.0, corrected to them), in the DFT code (144 atoms): 763 s on 16 vCPUs (AMD EPYC).", "rev-vdW-DF2 points that relax a cluster, with the search for lower states (first steps chosen on PET-MAD-S v1.6.0, corrected to them), in the DFT code (144 atoms): 405 s on 16 vCPUs (AMD EPYC).", "HSE06+D3(BJ) single point of a cluster on its slab, with the search for lower states, in the DFT code, 2 runs (144 atoms): 57 to 126 s each on one H200.", "r²SCAN+rVV10 single points of a cluster lifted off its slab, with the search for lower states, in the DFT code, 2 runs (4 atoms): 144 to 150 s each on 8 vCPUs (AMD EPYC).", "PBEsol points that relax a cluster, with the search for lower states, in the DFT code (144 atoms): 301 s on 16 vCPUs (AMD EPYC).", "rev-vdW-DF2 points that relax a cluster, with the search for lower states, in the DFT code (144 atoms): 213 s on 16 vCPUs (AMD EPYC)."]}